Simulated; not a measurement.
{"material": "I-4 Zr₃Te(110) on R-3m Sr₂NBr(10-14)", "family": "metals on semiconductors and insulators", "design": {"substrate": "Sr2NBr", "film": "Zr3Te", "fit": 1}, "method": "One abrupt interface between two stoichiometric slabs in vacuum, at 0 K, with the film strained to the substrate. Indices are on the axes of each space group's standard setting. Each crystal was relaxed beforehand in r²SCAN+rVV10 in VASP. The learned potential PET-MAD ranked its faces and endings, and with D3 chose the arrangement, and but for magnetic metals and some other magnets set the film's thinning and inner displacements and each slab's far face, which DFT holds as they are. r²SCAN+rVV10 in our DFT code (PAW, 480 eV, dipole correction) relaxed up to 6 Å on each side of the interface, and the same atoms of each slab alone, for up to three pairs of endings. The values are those of the pair with the highest work of separation less the cost of its two cuts, which is the potential's less what the bare slabs gain in DFT. Band edges are those of the unstrained bulk crystals in HSE06, plus any spin–orbit shift from r²SCAN in VASP, lined up by the atoms' potentials in each slab's middle, and followed to the interface along any field there.", "check_against_measurements": {"summary": "The barriers were compared with published measurements on 249 pairs, whatever face was measured and with a pair's two barriers related by its measured gap, and were 0.45 eV off for electrons and 0.53 for holes (root mean square), with the largest misses on wide gaps. Their differences between two substrates under one metal beat predicting none, though for electrons only narrowly without the gaps of over 5 eV, but those between two metals on one substrate didn't: they were 0.44 eV off against 0.38, though 70% of those measured at 0.2 eV or more had the right sign. The works were compared with those of 62 pairs, mostly from liquid drops on ceramics or glass and then raised by 28% (the median by which the solid metals' calculated surface energies exceed their liquids' measured surface tensions), and were 0.76 J/m² too high on average, most of all on nitrides, SiC and diamond, and their differences were worse than predicting none (1.04 against 0.54 J/m²). The dipole is unchecked. Where two metals' barriers were calculated to differ by 0.65 eV or more, the measured difference was typically a third of that, so a ranking of metals is the calculation's, and may not hold in real contacts. The 25 electron barriers that were calculated at 0.6 eV or less, with 1.5 eV or more for holes, were 0.5 eV too low on average. About a fifth of the library was added after this comparison: most of its magnets, ordered alloys and semimetals, every crystal of over 24 atoms, and those with Pr, Nd or a noble gas. Eleven electron barriers with those metals, seven of them Cr's, were then 0.77 eV off, or 0.43 without Cr on BN, which was 2.2 eV too low. Three more were stopped unfinished.", "properties": {"electron barrier": {"bar": "missed, with an error in a change of substrate of 0.63 eV, against a bar of 0.40 and 1.31 for predicting no change", "least_change_taken_as_resolved": "0.65 eV"}, "hole barrier": {"bar": "missed, with an error in a change of substrate of 0.80 eV, against a bar of 0.40 and 1.71 for predicting no change", "least_change_taken_as_resolved": "0.8 eV"}}, "failed": {"a barrier's change between two metals on one substrate": "an error of 0.44 eV, against a bar of 0.40 and 0.38 for predicting no change", "work of separation": "an error in a change of 1.04 J/m², against a bar of 0.45 and 0.54 for predicting no change"}}, "known_limit": "Against measurements of liquid metals on crystals with a gap, this method's works of separation did worse than predicting no change. They are those of ideal, clean faces, and can be many times the measured ones, above all on diamond, SiC and nitrides. Our DFT code often warns that a k-mesh, which is shifted off Γ, lacks the crystal's symmetry. For 107 bulk crystals with that warning, the HSE06 gaps were within 0.1 eV of VASP's. Its effect on the slabs is untested.", "warnings": ["Nothing tests how far the two crystals would react in time, or whether this interface could be grown. Other faces, endings or oxygen contents can give very different values."], "caution": "Some of these results are doubtful; see the notes after them.", "substrate": {"formula": "Sr2NBr", "space_group": "R-3m", "lattice_lengths_A": [3.923, 3.923, 21.849], "face": "(10-14)", "cells_in_the_ending": 1, "outer_planes_before_relaxing": "SrNBr, Sr at 0.5 Å, SrNBr at 3.1 Å", "on_the_relaxed_bare_face": "each element's outermost atom lies at a depth of 0.0 Å for Br, 0.1 Å for Sr and 0.5 Å for N", "hse06_gap_eV": 2.88, "r2scan_rvv10_gap_without_spin_orbit_coupling_eV": 2.2, "spin_orbit_coupling_included": true, "bare_ionisation_energy_eV": 3.74, "bare_electron_affinity_eV": 0.86}, "film": {"formula": "Zr3Te", "space_group": "I-4", "lattice_lengths_A": [11.365, 11.365, 5.649], "face": "(110)", "cells_in_the_ending": 1, "outer_planes_before_relaxing": "Zr, Zr₂ at 1.3 Å, Zr₂ at 1.7 Å, Zr at 3.0 Å", "on_the_relaxed_bare_face": "each element's outermost atom lies at a depth of 0.0 Å for Zr and 3.3 Å for Te", "note": "The lattice lengths are the unstrained crystal's, and the bare levels the strained film's.", "bare_work_function_eV": 3.55}, "fit": "3 cells of Zr₃Te(110) on 4 of Sr₂NBr(10-14), with [1-13] along [4-40-1], in 134.6 Å² and 208 atoms; the film is strained by +1.2% and −2.4% in the plane and +0.7% along its normal", "values": {"electron_barrier_eV": 0.53, "hole_barrier_eV": 2.35, "work_of_separation_J_per_m2": 1.58, "shortest_distance_across_A": 2.05, "interface_dipole_eV": 2.16}, "standard_errors": {}, "definitions": {"electron_barrier_eV": "The substrate's conduction edge less the Fermi level.", "hole_barrier_eV": "The Fermi level less the substrate's valence edge.", "work_of_separation_J_per_m2": "The energy to part the interface into two relaxed slabs, with the film still strained.", "shortest_distance_across_A": "The shortest distance between an atom of the substrate and one of the film.", "interface_dipole_eV": "How far joining raises the film's levels against the substrate's, from where a common vacuum level puts them."}, "search": ["the learned potential PET-MAD, with D3's dispersion, relaxed 48 placings of 3 pairs of endings, and has a work of separation of 1.63 J/m² for this one", "Sr₂NBr ends, before relaxing and in one cell of its face, in SrNBr, Sr at 0.5 Å, SrNBr at 3.1 Å", "Zr₃Te ends, before relaxing and in one cell of its face, in Zr, Zr₂ at 1.3 Å, Zr₂ at 1.7 Å, Zr at 3.0 Å"], "other_endings": ["in the same DFT with Zr₃Te ending in Zr₂, ZrTe at 0.6 Å, Te at 1.2 Å, Zr at 1.8 Å, which ranks 0.28 J/m² behind: electron barrier 0.55 eV, hole barrier 2.33 eV, dipole +1.83 eV and work of separation 1.19 J/m², with a bare work function of 3.24 eV for Zr₃Te and Zr–N nearest across (its joined cell's furthest atom, of Zr, moved 0.75 Å)", "in the same DFT with Zr₃Te ending in Te, ZrTe at 0.6 Å, Zr₂ at 1.1 Å, Zr₂ at 2.8 Å, which ranks 0.89 J/m² behind: electron barrier 1.50 eV, hole barrier 1.38 eV, dipole +1.42 eV and work of separation 0.68 J/m², with a bare work function of 3.77 eV for Zr₃Te and Zr–N nearest across (its joined cell's furthest atom, of Zr, moved 0.92 Å)"], "bonding": "shortest distance across 2.05 Å (Zr–N, the film's atom first); contacts within 1.17 times their covalent radii and 0.7 Å of both atoms' shortest: Zr–N 3.0 per nm² at 2.05–2.06 Å, Zr–Br 1.5 per nm² at 2.73–3.05 Å, Zr–Sr 5.2 per nm² at 3.30–3.87 Å", "structure": {"cell_A": [[7.846, 8.577, 0.0], [-7.846, 8.577, 0.0], [0.0, 0.0, 50.4]], "symbols": "Sr N Br Sr Sr N Br Sr Sr N Br Sr Sr N Br Sr Sr N Br Sr Sr N Br Sr Sr N Br Sr Sr N Br Sr Sr N Br Sr Sr N Br Sr Sr N Br Sr Sr N Br Sr Sr N Br Sr Sr N Br Sr Sr N Br Sr Sr N Br Sr Sr N Br Sr Sr N Br Sr Sr N Br Sr Sr N Br Sr Sr N Br Sr Sr N Br Sr Sr N Br Sr Sr N Br Sr Sr N Br Sr Sr N Br Sr Sr N Br Sr Sr N Br Sr Te Te Zr Zr Zr Zr Zr Zr Te Te Zr Zr Zr Zr Zr Zr Te Te Zr Zr Zr Zr Zr Zr Te Te Zr Zr Zr Zr Zr Zr Te Te Zr Zr Zr Zr Zr Zr Te Te Zr Zr Zr Zr Zr Zr Te Te Zr Zr Zr Zr Zr Zr Te Te Zr Zr Zr Zr Zr Zr Te Te Zr Zr Zr Zr Zr Zr Te Te Zr Zr Zr Zr Zr Zr Te Te Zr Zr Zr Zr Zr Zr Te Te Zr Zr Zr Zr Zr Zr", "substrate_atoms": 112, "positions_from_the_learned_potential_A": [[-1.96, 13.26, 7.59], [-0.0, 14.8, 8.0], [-0.0, 10.58, 7.57], [5.88, 8.01, 8.04], [-0.0, 15.0, 10.47], [5.88, 8.18, 10.66], [-1.96, 12.42, 10.65], [0.0, 9.89, 10.88], [5.88, 8.25, 13.28], [-0.0, 9.98, 13.54], [0.0, 14.26, 13.54], [-1.96, 11.71, 13.8], [0.0, 10.04, 16.17], [-1.96, 11.77, 16.43], [5.88, 7.48, 16.43], [0.0, 13.5, 16.68], [-1.96, 11.84, 19.05], [0.0, 13.56, 19.31], [0.0, 9.28, 19.31], [5.88, 6.72, 19.57], [0.03, 13.68, 21.9], [5.92, 6.83, 22.24], [-1.9, 11.02, 22.21], [-0.02, 17.11, 22.47], [6.05, 6.78, 25.1], [-4.0, 8.96, 25.35], [0.15, 12.84, 24.78], [-1.78, 10.42, 25.42], [1.96, 4.69, 7.59], [3.92, 6.23, 8.0], [-3.93, 10.58, 7.57], [1.96, 8.01, 8.04], [3.92, 6.43, 10.47], [1.96, 8.18, 10.66], [1.96, 3.85, 10.65], [-3.92, 9.89, 10.88], [1.96, 8.25, 13.28], [-3.92, 9.98, 13.54], [3.92, 5.69, 13.54], [1.96, 3.13, 13.8], [-3.92, 10.04, 16.17], [1.96, 3.19, 16.43], [1.96, 7.48, 16.43], [3.92, 4.92, 16.68], [1.96, 3.26, 19.05], [3.92, 4.99, 19.31], [-3.92, 9.28, 19.31], [1.96, 6.72, 19.57], [3.98, 5.02, 21.88], [1.98, 6.75, 22.22], [1.95, 2.5, 22.07], [3.97, 8.41, 22.47], [2.0, 6.52, 24.71], [0.02, 0.31, 25.19], [-3.73, 12.89, 24.88], [1.93, 2.19, 25.06], [1.96, 13.26, 7.59], [-3.93, 6.23, 8.0], [3.92, 10.58, 7.57], [-5.89, 8.01, 8.04], [-3.93, 6.43, 10.47], [-5.89, 8.18, 10.66], [1.96, 12.42, 10.65], [3.92, 9.89, 10.88], [-5.88, 8.25, 13.28], [3.92, 9.98, 13.54], [-3.92, 5.69, 13.54], [1.96, 11.71, 13.8], [3.92, 10.04, 16.17], [1.96, 11.77, 16.43], [-5.88, 7.48, 16.43], [-3.92, 4.92, 16.68], [1.96, 11.84, 19.05], [-3.92, 4.99, 19.31], [3.92, 9.28, 19.31], [-5.88, 6.72, 19.57], [-3.95, 5.09, 21.96], [-5.88, 6.88, 22.28], [1.99, 10.97, 22.2], [-3.93, 8.54, 22.43], [-5.86, 7.0, 25.06], [0.03, 8.44, 25.09], [3.81, 12.9, 25.09], [2.03, 10.19, 25.3], [-1.96, 4.69, 7.59], [-0.0, 6.23, 8.0], [-0.0, 2.0, 7.57], [-1.96, 8.01, 8.04], [-0.0, 6.43, 10.47], [-1.96, 8.18, 10.66], [-1.96, 3.85, 10.65], [0.0, 1.31, 10.88], [-1.96, 8.25, 13.28], [-0.0, 1.4, 13.54], [-0.0, 5.69, 13.54], [-1.96, 3.13, 13.8], [-0.0, 1.46, 16.17], [-1.96, 3.19, 16.43], [-1.96, 7.48, 16.43], [-0.0, 4.92, 16.68], [-1.96, 3.26, 19.05], [-0.0, 4.99, 19.31], [-0.0, 0.7, 19.31], [-1.96, 6.72, 19.57], [-0.05, 5.03, 21.89], [-2.04, 6.83, 22.25], [-2.04, 2.45, 22.25], [-0.03, 8.43, 22.46], [-2.17, 6.85, 25.05], [3.9, 8.3, 25.38], [-0.23, 4.38, 24.91], [5.69, 10.42, 25.48], [-1.93, 11.08, 42.83], [-5.21, 8.74, 42.27], [-2.28, 13.92, 41.88], [-4.54, 5.85, 41.51], [0.36, 15.85, 41.24], [0.95, 12.81, 39.89], [-1.96, 11.54, 39.78], [-4.21, 8.41, 39.42], [-1.31, 14.42, 39.24], [-4.61, 5.55, 38.67], [0.87, 15.94, 38.13], [5.37, 7.19, 36.89], [-0.79, 12.64, 36.82], [2.16, 12.63, 36.46], [-4.01, 7.18, 36.38], [0.48, 15.93, 35.15], [-1.88, 14.11, 34.58], [-5.18, 5.82, 34.03], [-2.28, 11.23, 33.89], [-4.56, 8.69, 33.56], [0.41, 12.76, 33.39], [0.98, 15.67, 31.86], [-1.97, 14.39, 31.71], [-4.13, 5.66, 31.3], [-1.35, 11.56, 31.25], [-4.48, 8.46, 30.49], [0.85, 13.07, 30.22], [-2.42, 12.9, 28.78], [-0.98, 15.47, 28.86], [-5.8, 6.75, 28.62], [3.68, 12.91, 28.09], [0.39, 12.79, 27.51], [5.92, 8.22, 42.83], [2.64, 5.88, 42.27], [5.57, 11.06, 41.88], [-4.54, 11.57, 41.51], [0.36, 4.41, 41.24], [0.95, 1.37, 39.89], [5.89, 8.68, 39.78], [3.64, 5.55, 39.42], [-1.31, 2.98, 39.24], [-4.61, 11.27, 38.67], [0.87, 4.51, 38.13], [-2.47, 4.33, 36.89], [-0.79, 1.21, 36.82], [-5.69, 9.77, 36.46], [3.84, 4.33, 36.38], [0.48, 4.5, 35.15], [-1.88, 2.68, 34.58], [2.66, 2.96, 34.03], [5.56, 8.37, 33.89], [3.28, 5.83, 33.56], [0.41, 1.33, 33.39], [1.03, 4.18, 31.74], [-1.84, 2.96, 31.66], [-4.19, 11.33, 31.16], [6.51, 8.66, 31.21], [3.27, 5.7, 30.39], [0.9, 1.53, 30.09], [5.39, 10.1, 28.89], [-0.69, 3.97, 28.72], [2.23, 3.7, 28.57], [-4.17, 9.21, 27.38], [0.26, 0.53, 27.2], [-1.93, 5.36, 42.83], [2.64, 11.6, 42.27], [-2.28, 8.2, 41.88], [3.31, 8.71, 41.51], [0.36, 10.13, 41.24], [0.95, 7.09, 39.89], [-1.96, 5.82, 39.78], [3.64, 11.27, 39.42], [-1.31, 8.7, 39.24], [3.23, 8.41, 38.67], [0.87, 10.22, 38.13], [-2.47, 10.05, 36.89], [-0.79, 6.93, 36.82], [2.16, 6.91, 36.46], [3.84, 10.04, 36.38], [0.48, 10.22, 35.15], [-1.88, 8.39, 34.58], [2.66, 8.68, 34.03], [-2.28, 5.52, 33.89], [3.28, 11.54, 33.56], [0.41, 7.04, 33.39], [0.96, 9.95, 31.86], [-1.88, 8.62, 31.71], [3.64, 8.48, 31.24], [-1.23, 5.8, 31.15], [3.32, 11.39, 30.66], [0.84, 7.47, 29.99], [-2.39, 7.04, 28.8], [-1.04, 9.97, 28.88], [1.94, 10.04, 28.62], [3.74, 7.92, 27.38], [0.25, 7.93, 27.05]], "relaxed_positions_A": [[-1.96, 13.26, 7.59], [-0.0, 14.8, 8.0], [-0.0, 10.58, 7.57], [5.88, 8.01, 8.04], [-0.0, 15.0, 10.47], [5.88, 8.18, 10.66], [-1.96, 12.42, 10.65], [0.0, 9.89, 10.88], [5.88, 8.25, 13.28], [0.0, 9.98, 13.54], [0.0, 14.26, 13.54], [-1.96, 11.71, 13.8], [0.0, 10.04, 16.17], [-1.96, 11.77, 16.43], [5.88, 7.48, 16.43], [0.0, 13.5, 16.68], [-1.96, 11.84, 19.05], [0.0, 13.56, 19.31], [0.0, 9.28, 19.31], [5.88, 6.72, 19.57], [0.03, 13.67, 21.9], [5.93, 6.81, 22.17], [-1.9, 11.0, 22.2], [-0.01, 17.08, 22.49], [6.07, 6.78, 25.21], [-4.01, 8.95, 25.37], [0.16, 12.83, 24.78], [-1.77, 10.39, 25.45], [1.96, 4.69, 7.59], [3.92, 6.23, 8.0], [-3.93, 10.58, 7.57], [1.96, 8.01, 8.04], [3.92, 6.43, 10.47], [1.96, 8.18, 10.66], [1.96, 3.85, 10.65], [-3.92, 9.89, 10.88], [1.96, 8.25, 13.28], [-3.92, 9.98, 13.54], [3.92, 5.69, 13.54], [1.96, 3.13, 13.8], [-3.92, 10.04, 16.17], [1.96, 3.19, 16.43], [1.96, 7.48, 16.43], [3.92, 4.92, 16.68], [1.96, 3.26, 19.05], [3.92, 4.99, 19.31], [-3.92, 9.28, 19.31], [1.96, 6.72, 19.57], [3.99, 5.01, 21.89], [2.0, 6.73, 22.19], [1.95, 2.5, 22.04], [3.98, 8.38, 22.51], [2.01, 6.5, 24.71], [0.05, 0.28, 25.2], [-3.72, 12.87, 24.89], [1.94, 2.16, 25.03], [1.96, 13.26, 7.59], [-3.93, 6.23, 8.0], [3.92, 10.58, 7.57], [-5.89, 8.01, 8.04], [-3.93, 6.43, 10.47], [-5.89, 8.18, 10.66], [1.96, 12.42, 10.65], [3.92, 9.89, 10.88], [-5.88, 8.25, 13.28], [3.92, 9.98, 13.54], [-3.92, 5.69, 13.54], [1.96, 11.71, 13.8], [3.92, 10.04, 16.17], [1.96, 11.77, 16.43], [-5.88, 7.48, 16.43], [-3.92, 4.92, 16.68], [1.96, 11.84, 19.05], [-3.92, 4.99, 19.31], [3.92, 9.28, 19.31], [-5.88, 6.72, 19.57], [-3.95, 5.07, 21.98], [-5.87, 6.87, 22.22], [2.0, 10.95, 22.19], [-3.92, 8.52, 22.45], [-5.83, 6.98, 25.1], [0.04, 8.37, 25.1], [3.84, 12.88, 25.06], [2.05, 10.18, 25.32], [-1.96, 4.69, 7.59], [-0.0, 6.23, 8.0], [-0.0, 2.0, 7.57], [-1.96, 8.01, 8.04], [-0.0, 6.43, 10.47], [-1.96, 8.18, 10.66], [-1.96, 3.85, 10.65], [0.0, 1.31, 10.88], [-1.96, 8.25, 13.28], [0.0, 1.4, 13.54], [0.0, 5.69, 13.54], [-1.96, 3.13, 13.8], [0.0, 1.46, 16.17], [-1.96, 3.19, 16.43], [-1.96, 7.48, 16.43], [0.0, 4.92, 16.68], [-1.96, 3.26, 19.05], [0.0, 4.99, 19.31], [0.0, 0.7, 19.31], [-1.96, 6.72, 19.57], [-0.06, 5.03, 21.91], [-2.03, 6.82, 22.2], [-2.02, 2.43, 22.24], [-0.02, 8.41, 22.5], [-2.15, 6.84, 25.11], [3.89, 8.26, 25.4], [-0.22, 4.35, 24.9], [5.68, 10.4, 25.5], [-1.9, 11.08, 42.83], [-5.18, 8.74, 42.26], [-2.25, 13.92, 41.87], [-4.51, 5.86, 41.51], [0.39, 15.85, 41.24], [0.98, 12.81, 39.89], [-1.93, 11.54, 39.78], [-4.18, 8.41, 39.42], [-1.28, 14.42, 39.23], [-4.58, 5.55, 38.66], [0.9, 15.94, 38.12], [5.4, 7.19, 36.89], [-0.76, 12.64, 36.82], [2.19, 12.63, 36.46], [-3.98, 7.19, 36.38], [0.51, 15.94, 35.15], [-1.85, 14.11, 34.57], [-5.15, 5.82, 34.03], [-2.25, 11.23, 33.88], [-4.53, 8.69, 33.55], [0.44, 12.76, 33.38], [0.96, 15.66, 31.87], [-1.96, 14.39, 31.69], [-4.15, 5.66, 31.27], [-1.36, 11.57, 31.21], [-4.52, 8.51, 30.5], [0.88, 13.07, 30.25], [-2.46, 12.94, 28.76], [-1.0, 15.46, 28.87], [-5.86, 6.78, 28.64], [3.64, 12.89, 28.11], [0.4, 12.78, 27.5], [5.95, 8.22, 42.83], [2.67, 5.88, 42.26], [5.6, 11.06, 41.87], [-4.51, 11.57, 41.51], [0.39, 4.41, 41.24], [0.98, 1.38, 39.89], [5.92, 8.68, 39.78], [3.67, 5.56, 39.42], [-1.28, 2.99, 39.23], [-4.58, 11.27, 38.66], [0.9, 4.51, 38.12], [-2.44, 4.33, 36.89], [-0.76, 1.21, 36.82], [-5.66, 9.77, 36.46], [3.87, 4.33, 36.38], [0.51, 4.5, 35.15], [-1.85, 2.68, 34.57], [2.69, 2.96, 34.03], [5.59, 8.38, 33.88], [3.31, 5.83, 33.55], [0.44, 1.33, 33.38], [1.0, 4.19, 31.74], [-1.86, 2.98, 31.63], [-4.22, 11.36, 31.16], [6.51, 8.68, 31.19], [3.26, 5.68, 30.41], [0.87, 1.57, 30.02], [5.37, 10.11, 28.88], [-0.77, 4.07, 28.72], [2.19, 3.78, 28.54], [-4.23, 9.25, 27.4], [0.29, 0.52, 27.22], [-1.9, 5.36, 42.83], [2.67, 11.6, 42.26], [-2.25, 8.2, 41.87], [3.34, 8.71, 41.51], [0.39, 10.13, 41.24], [0.98, 7.09, 39.89], [-1.93, 5.82, 39.78], [3.67, 11.27, 39.42], [-1.28, 8.7, 39.23], [3.26, 8.41, 38.66], [0.9, 10.23, 38.12], [-2.44, 10.05, 36.89], [-0.76, 6.93, 36.82], [2.19, 6.91, 36.46], [3.87, 10.04, 36.38], [0.51, 10.22, 35.15], [-1.85, 8.39, 34.57], [2.69, 8.68, 34.03], [-2.25, 5.52, 33.88], [3.31, 11.55, 33.55], [0.44, 7.04, 33.38], [0.95, 9.96, 31.85], [-1.9, 8.65, 31.7], [3.62, 8.44, 31.22], [-1.25, 5.84, 31.13], [3.3, 11.38, 30.66], [0.85, 7.46, 29.96], [-2.42, 7.13, 28.81], [-1.06, 9.96, 28.84], [1.91, 10.06, 28.61], [3.69, 7.85, 27.4], [0.3, 7.89, 27.08]], "largest_force_eV_per_A": 0.044}, "notes_on_the_results": {"warnings": ["The joined cell has rearranged, moving an atom of Zr in Zr₃Te by 1.2 Å, and another search could end elsewhere."]}, "run_times": ["structure search with the learned potential PET-MAD and D3 (208 atoms): 372 s on 16 vCPUs (AMD EPYC).", "r²SCAN+rVV10 potentials and edges of a bulk crystal in our DFT code (4 atoms): 6 s on 16 vCPUs (Intel Xeon).", "HSE06 band edges of a bulk crystal in our DFT code (4 atoms): 7 s on 16 vCPUs (AMD EPYC).", "r²SCAN+rVV10 relaxation of a slab in our DFT code, 6 runs (96 to 208 atoms): 126 to 2,247 s each on 16 vCPUs (Intel Xeon).", "r²SCAN+rVV10 single point of a slab in our DFT code, 3 runs (208 atoms): 476 to 726 s each on 60 vCPUs (Intel Xeon).", "r²SCAN+rVV10 single point of a slab in our DFT code, 4 runs (96 to 112 atoms): 171 to 250 s each on 16 vCPUs (AMD EPYC, Intel Xeon).", "r²SCAN+rVV10 relaxation of a slab in our DFT code (208 atoms): 3,553 s on 16 vCPUs (Intel Xeon)."]}